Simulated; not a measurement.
{"series": "Ordered monolayers: R–C≡CH → RCC* + ½ H₂; bare Rh(111); 5.36 molecules per nm²", "what_changes": "the tail", "about": "These values are gathered from the members' own records, and the series may have further members that aren't given here. A pair of members is compared in the methods that have both. The methods disagree on it if two put it in opposite orders, each by more than any stated margin, and it's otherwise too close to tell if one is within that margin. Signs are counted likewise. A percentage is null where the mean size is within the margin. Agreement between methods doesn't show that they're right.", "quantities": [{"quantity": "the energy of the equation, per molecule, in eV", "methods_and_checks": ["Plane-wave PAW DFT in VASP 6.6.1, at 0 K with no vibrations. rev-vdW-DF2 relaxed the structures, and r²SCAN+rVV10, optB88-vdW and BEEF-vdW are single points on those. These calculations missed our marks against measured monolayers, as their changes of work function are off by 69 to 87%, mostly too negative, and their energies are unchecked. A second, harder search of 55 random layers found a packing over 0.1 eV lower for 3 of them, by up to 0.3 eV (16%). It moved their changes of work function, which depend strongly on the packing, by about 0.14 eV (12%) on average, and by up to 1.6 eV."], "members": [{"member": "R = octyl", "rev-vdW-DF2": -2.56, "r²SCAN+rVV10": -2.76, "optB88-vdW": -2.67, "BEEF-vdW": -1.97}, {"member": "R = dodecyl", "rev-vdW-DF2": -2.83, "r²SCAN+rVV10": -3.02, "optB88-vdW": -3.09, "BEEF-vdW": -2.25}, {"member": "R = octadecyl", "rev-vdW-DF2": -3.39, "r²SCAN+rVV10": -3.57, "optB88-vdW": -3.84, "BEEF-vdW": -2.76}], "agreement": {"margin": 0.1, "all methods": {"on_each_member's_sign": {"agree": 3, "disagree": 0}, "on_each_pair's_order": {"agree": 3, "disagree": 0}}, "r²SCAN+rVV10 against rev-vdW-DF2": {"on_each_member's_sign": {"agree": 3, "disagree": 0}, "on_each_pair's_order": {"agree": 3, "disagree": 0}, "mean_difference": -0.19, "mean_absolute_difference_as_percent_of_the_mean_size": 6.5, "mean_absolute_difference_in_changes_between_members_as_percent_of_their_mean_size": 2.4}, "optB88-vdW against rev-vdW-DF2": {"on_each_member's_sign": {"agree": 3, "disagree": 0}, "on_each_pair's_order": {"agree": 3, "disagree": 0}, "mean_difference": -0.273, "mean_absolute_difference_as_percent_of_the_mean_size": 9.3, "mean_absolute_difference_in_changes_between_members_as_percent_of_their_mean_size": 41.0}, "BEEF-vdW against rev-vdW-DF2": {"on_each_member's_sign": {"agree": 3, "disagree": 0}, "on_each_pair's_order": {"agree": 3, "disagree": 0}, "mean_difference": 0.6, "mean_absolute_difference_as_percent_of_the_mean_size": 20.5, "mean_absolute_difference_in_changes_between_members_as_percent_of_their_mean_size": 6.0}}}, {"quantity": "the change of work function, in eV", "methods_and_checks": ["Plane-wave PAW DFT in VASP 6.6.1, at 0 K with no vibrations. rev-vdW-DF2 relaxed the structures, and r²SCAN+rVV10, optB88-vdW and BEEF-vdW are single points on those. These calculations missed our marks against measured monolayers, as their changes of work function are off by 69 to 87%, mostly too negative, and their energies are unchecked. A second, harder search of 55 random layers found a packing over 0.1 eV lower for 3 of them, by up to 0.3 eV (16%). It moved their changes of work function, which depend strongly on the packing, by about 0.14 eV (12%) on average, and by up to 1.6 eV."], "members": [{"member": "R = octyl", "rev-vdW-DF2": -1.57, "r²SCAN+rVV10": -1.51, "optB88-vdW": -1.51, "BEEF-vdW": -1.39}, {"member": "R = dodecyl", "rev-vdW-DF2": -1.53, "r²SCAN+rVV10": -1.46, "optB88-vdW": -1.48, "BEEF-vdW": -1.33}, {"member": "R = octadecyl", "rev-vdW-DF2": -1.58, "r²SCAN+rVV10": -1.5, "optB88-vdW": -1.54, "BEEF-vdW": -1.39}], "agreement": {"margin": 0.3, "all methods": {"on_each_member's_sign": {"agree": 3, "disagree": 0}, "on_each_pair's_order": {"agree": 0, "disagree": 0, "too_close_to_tell": 3}}, "r²SCAN+rVV10 against rev-vdW-DF2": {"on_each_member's_sign": {"agree": 3, "disagree": 0}, "on_each_pair's_order": {"agree": 0, "disagree": 0, "too_close_to_tell": 3}, "mean_difference": 0.07, "mean_absolute_difference_as_percent_of_the_mean_size": 4.5, "mean_absolute_difference_in_changes_between_members_as_percent_of_their_mean_size": null}, "optB88-vdW against rev-vdW-DF2": {"on_each_member's_sign": {"agree": 3, "disagree": 0}, "on_each_pair's_order": {"agree": 0, "disagree": 0, "too_close_to_tell": 3}, "mean_difference": 0.05, "mean_absolute_difference_as_percent_of_the_mean_size": 3.2, "mean_absolute_difference_in_changes_between_members_as_percent_of_their_mean_size": null}, "BEEF-vdW against rev-vdW-DF2": {"on_each_member's_sign": {"agree": 3, "disagree": 0}, "on_each_pair's_order": {"agree": 0, "disagree": 0, "too_close_to_tell": 3}, "mean_difference": 0.19, "mean_absolute_difference_as_percent_of_the_mean_size": 12.2, "mean_absolute_difference_in_changes_between_members_as_percent_of_their_mean_size": null}}}]}